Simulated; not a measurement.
{"formula": "Ti3Ni5", "space_group": "Ibam", "property": "orbital make-up of the electronic states", "method": {"name": "r²SCAN, with Löwdin's projections of the states", "program": "our DFT code", "known_error": "In our tests on 61 crystals, our DFT code and VASP agreed within 0.05 eV on a centre and 1 point on a share nine times in ten, but another choice of orbitals often changes a share by 10 to 60% of itself, and typically moves a centre by 0.1 eV, or by 0.3 for an early metal's d and 0.7 for a metal's p."}, "notes": ["Our DFT code projects the states on free atoms' orbitals, made orthogonal by Löwdin's method, and our own script averages over energy, so counts and shares are approximate.", "A shell's centre is the mean energy of the middle 80% of its filled states, over all its element's atoms, and its marks are the means around their 10% and 90% points. Its count includes its share of the bonds, so a formally empty shell has one too.", "Energies are from the Fermi level, and states are counted down to −12 eV, or −17 for Ti 3d. A shell may have gaps between its marks, so its centre is a mean and needn't be a level. Weight in a distant band can pull a mark far out, and the centre too.", "Densities of states are of both spins, and are converged to about 5%, except beside narrow peaks and in dips. Those at the Fermi level are averaged over about 0.1 eV, so beside a steep edge they take in its tail.", "The rest of the states lies in shells that aren't named, such as most elements' outer s, or in no orbital, as between the atoms. Most metals' empty p shells aren't projected on, so their neighbours' counts and shares take in part of that weight."], "structure": {"cell": {"a": 5.04, "b": 10.153, "c": 7.748}, "sites": [["Ti", "4a", 0, 0, 0.25], ["Ti", "8j", 0.2031, 0.3537, 0], ["Ni", "4b", 0.5, 0, 0.25], ["Ni", "8g", 0, 0.2497, 0.25], ["Ni", "8j", 0.2142, 0.1078, 0]], "relaxed_in": "r²SCAN", "starting_structure": "a guess, made by putting other elements into another crystal's structure, and relaxing or resizing it with learned potentials"}, "values": {"filled_shells": {"Ti 3d": {"electrons_per_atom": 3.0, "centre_eV": -2.41, "lower_mark_eV": -4.3, "upper_mark_eV": -0.4}, "Ni 3d": {"electrons_per_atom": 8.8, "centre_eV": -2.31, "lower_mark_eV": -3.7, "upper_mark_eV": -1.1}}, "states_at_the_fermi_level_per_eV_per_atom": 0.59, "mean_states_per_eV_per_atom_in_ranges_from_the_fermi_level": {"−1.5 to 0 eV": 1.17, "−0.3 to 0 eV": 0.57, "0 to 0.3 eV": 0.52, "0 to 1.5 eV": 0.94}, "shares_at_the_fermi_level_percent": {"Ti 3d": 45, "Ni 3d": 35, "the rest": 19}, "states_at_the_fermi_level_per_eV_per_atom_of_its_element": {"Ti 3d": 0.71, "Ni 3d": 0.33}}, "ground_state": {"method": "r²SCAN", "program": "our DFT code", "energy_above_hull_meV_per_atom": 42, "magnetic_order": "none"}, "notes_on_the_results": {"notes": ["Within 1.5 eV of the Fermi level the density of states, per eV and atom and averaged over about 0.1 eV, is highest (2.27) at the lower end of that range. Within 1.5 eV of the Fermi level it is lowest (0.51) at +0.20 eV.", "The remaining notes are on the crystal's structure and ground state.", "Another structure of this formula, one built by analogy with a form of Ti₃Pd₅, in space group P4/mmm, lies 11 meV per atom below the crystal."]}, "run_times": {"this_property": ["Our DFT code, r²SCAN single point with density of states (16 atoms, 9×9×9 k-mesh, 16×16×16 k-mesh for the density of states): 3.5 min on 16 vCPUs (Intel Xeon)."]}}